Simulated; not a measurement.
{"formula": "Fr4Ca3Cl10", "space_group": "I4/mmm", "property": "Bader charges", "method": {"name": "r²SCAN+rVV10, with Bader's analysis of the density", "program": "our DFT code", "known_error": "In our tests on over 100 crystals, our DFT code's and VASP's mean charges of an element differed by 0.01 e in the median, and by about 0.3 e at most, in perchlorates, where our DFT code's match a calculation with all the electrons."}, "notes": ["A Bader charge is not an oxidation state: in a salt it's usually smaller, and in an alloy it also counts how the atoms share the space.", "Our own script averages the atoms' charges, and gives any maximum of the density on a bond between two like atoms of a non-metal or metalloid to those atoms.", "The values leave out spin–orbit coupling.", "The remaining notes are on the crystal's structure and ground state.", "Nearly all the compounds of Fr from which the hull is built are copies of like elements' compounds, so a missing competing phase is likelier than usual.", "The gap of a halide in r²SCAN+rVV10 is typically 25 to 35% too narrow, by our tests."], "values": {"mean_charges_e": {"Fr": 0.88, "Ca": 1.59, "Cl": -0.83}, "mean_basin_volumes_Å3": {"Fr": 43.0, "Ca": 12.7, "Cl": 34.2}}, "structure": {"cell": {"a": 5.377, "c": 38.909}, "sites": [["Fr", "4e", 0, 0, 0.2983], ["Fr", "4e", 0, 0, 0.4316], ["Ca", "2a", 0, 0, 0], ["Ca", "4e", 0, 0, 0.1393], ["Cl", "4c", 0, 0.5, 0], ["Cl", "4e", 0, 0, 0.0694], ["Cl", "4e", 0, 0, 0.2086], ["Cl", "8g", 0, 0.5, 0.1372]], "relaxed_in": "r²SCAN+rVV10", "starting_structure": "a guess, made by putting other elements into another crystal's structure, with its cell estimated from like compounds, by learned potentials and a fit to DFT's volumes"}, "ground_state": {"method": "r²SCAN+rVV10", "program": "our DFT code", "energy_above_hull_meV_per_atom": 2, "magnetic_order": "none"}, "run_times": {"this_property": ["Our DFT code, r²SCAN+rVV10 single point with Bader charges (17 atoms, 81 k-points): 67 s on 4 vCPUs (Intel Xeon)."]}}